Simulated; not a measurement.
{"material": "amorphous Si₁₆Se₈₄", "family": "chalcogenide glasses", "design": {"Ge": 0, "As": 0, "Sb": 0, "Si": 16, "Ga": 0, "chalcogens": {"Se": 100}}, "nominal_atomic_percent": {"Si": 16, "Se": 84.0}, "method": "One small cell of this glass, which a learned potential quenched from the melt. r²SCAN-D3 in the DFT code relaxed the atoms without spin, in a cell whose volume the potential had set, and HSE06 was run on the result. A gap lies between a cell's highest filled and lowest empty levels at Γ. The gap without tail states leaves about four orbitals per hundred atoms out of each band. The formation energy is from the elements' crystals, with no correction. The quench is many orders of magnitude faster than any real melt's, and the glass has no hydrogen or pores, so a deposited film may be denser or lighter. This composition may crystallise or unmix when it is really melted. In tests r²SCAN-D3 lowered the potential's resting cells by 20 to 75 meV/atom, so the potential's structures are approximate.", "check_against_measurements": "None of these values has been checked against measurements.", "atoms_in_the_cell": {"Se": 68, "Si": 13}, "shows_crystalline_order": false, "formation_energy_ev_per_atom": -0.151, "r2scan_gap_ev": 1.604, "r2scan_gap_without_tail_states_ev": 1.889, "hse06_gap_ev": 2.226, "hse06_gap_without_tail_states_ev": 2.545, "relaxation": {"converged": true, "steps": 71, "energy_change_ev": -4.839, "largest_force_left_ev_per_angstrom": 0.024}, "structure_from_the_learned_potential": {"cubic_cell_side_angstrom": 13.802, "positions_angstrom": {"Se": [[12.695, 7.735, 11.928], [11.057, 5.989, 8.103], [11.393, 9.723, 8.952], [6.495, 13.719, 11.618], [6.394, 10.505, 10.045], [2.848, 8.216, 1.542], [7.828, 12.953, 2.566], [12.535, 12.652, 10.079], [7.784, 5.109, 12.28], [2.755, 1.142, 3.371], [13.136, 11.302, 6.94], [1.206, 2.8, 12.638], [13.793, 9.812, 11.962], [1.241, 12.015, 5.741], [2.786, 7.864, 3.888], [10.179, 13.148, 2.938], [5.875, 9.132, 3.223], [3.966, 5.198, 12.292], [4.4, 13.03, 8.225], [13.386, 12.985, 2.739], [13.434, 8.331, 6.401], [11.428, 12.946, 6.505], [9.716, 5.051, 6.413], [11.66, 4.257, 11.636], [0.374, 6.069, 6.091], [8.964, 12.879, 9.209], [0.514, 3.158, 2.326], [2.819, 13.746, 9.858], [9.57, 8.884, 10.223], [9.7, 8.694, 5.778], [3.472, 7.628, 9.353], [1.614, 2.82, 8.673], [4.855, 9.792, 6.568], [2.876, 13.68, 13.546], [7.757, 2.621, 9.416], [9.088, 2.878, 2.798], [0.275, 10.253, 0.463], [2.729, 9.885, 9.493], [5.877, 1.943, 12.683], [13.417, 0.803, 11.189], [4.333, 6.147, 6.106], [9.899, 1.182, 12.235], [6.589, 1.313, 5.382], [7.049, 7.196, 8.281], [2.823, 12.227, 11.657], [4.613, 13.478, 2.979], [1.368, 2.941, 6.32], [5.698, 5.683, 1.683], [0.773, 4.924, 9.388], [5.516, 4.35, 7.117], [0.862, 11.187, 3.563], [7.875, 11.205, 1.008], [3.236, 1.654, 5.618], [10.68, 5.881, 4.43], [1.132, 6.186, 3.873], [2.025, 4.005, 0.747], [11.201, 2.125, 8.658], [12.949, 12.317, 0.547], [5.924, 8.296, 13.177], [8.82, 0.707, 6.016], [8.523, 10.446, 6.9], [8.083, 9.351, 2.415], [6.718, 3.654, 5.202], [0.587, 6.368, 12.818], [12.379, 4.345, 1.619], [11.979, 2.244, 4.717], [4.845, 4.612, 10.168], [3.847, 12.13, 1.214]], "Si": [[5.905, 6.009, 13.231], [10.0, 1.289, 4.137], [0.126, 4.509, 11.553], [6.589, 3.501, 11.152], [5.106, 7.879, 1.465], [7.841, 9.273, 8.748], [11.318, 8.123, 7.313], [8.358, 0.764, 10.606], [11.048, 13.651, 8.647], [11.546, 2.098, 10.917], [4.949, 7.773, 7.597], [4.638, 10.792, 8.607], [11.054, 3.853, 3.411]]}}, "structure_relaxed_by_dft": {"cubic_cell_side_angstrom": 13.802, "positions_angstrom": {"Se": [[12.647, 7.157, 13.314], [11.621, 5.909, 7.454], [11.252, 9.357, 9.053], [6.604, 0.243, 11.374], [6.45, 10.485, 9.899], [3.539, 9.081, 1.861], [8.083, 12.654, 1.689], [12.075, 12.527, 10.528], [7.863, 5.477, 12.134], [1.66, 1.472, 3.455], [0.087, 11.808, 7.662], [1.614, 2.647, 11.97], [12.67, 9.3, 12.351], [1.632, 12.611, 6.117], [3.397, 7.868, 3.897], [10.021, 12.889, 3.129], [7.017, 9.376, 2.843], [4.19, 4.983, 12.6], [3.764, 12.883, 9.27], [13.543, 12.243, 3.052], [13.507, 8.709, 6.244], [11.797, 12.508, 6.747], [9.715, 5.09, 6.37], [11.989, 4.181, 11.558], [0.067, 6.565, 5.133], [8.879, 13.222, 8.756], [13.049, 2.284, 1.032], [2.632, 12.724, 11.351], [9.357, 8.195, 9.831], [9.652, 8.651, 5.691], [3.874, 7.539, 10.133], [1.762, 2.968, 8.42], [4.025, 9.722, 7.067], [5.071, 13.09, 0.586], [7.975, 3.016, 9.33], [9.501, 2.648, 1.681], [0.308, 10.474, 13.729], [2.777, 9.608, 10.519], [6.564, 2.14, 12.776], [13.535, 0.529, 11.265], [3.419, 6.109, 6.581], [9.981, 1.299, 12.04], [6.383, 3.118, 3.662], [6.709, 7.083, 7.89], [4.112, 11.623, 12.853], [3.871, 0.542, 3.896], [0.296, 2.696, 6.631], [5.794, 5.993, 1.642], [1.267, 5.092, 9.325], [4.878, 4.282, 6.845], [1.531, 11.186, 4.294], [8.84, 11.092, 0.196], [1.482, 3.415, 4.703], [9.924, 5.636, 4.087], [1.201, 7.099, 3.226], [1.499, 2.44, 0.581], [11.521, 1.972, 8.627], [12.748, 10.435, 1.919], [6.041, 8.53, 13.004], [7.41, 1.141, 4.428], [8.478, 10.33, 6.846], [9.013, 9.199, 1.666], [6.663, 4.686, 5.349], [0.972, 6.275, 12.774], [12.641, 4.478, 1.944], [11.219, 2.121, 4.713], [4.741, 4.406, 10.368], [3.781, 12.471, 2.57]], "Si": [[6.004, 6.25, 13.187], [9.504, 1.247, 3.471], [0.431, 4.522, 11.387], [6.783, 3.718, 11.129], [5.622, 8.256, 1.421], [7.643, 9.061, 8.546], [11.445, 8.192, 7.09], [8.483, 1.006, 10.347], [11.146, 13.516, 8.685], [11.817, 2.008, 10.889], [4.5, 7.66, 7.929], [4.276, 10.642, 9.154], [10.869, 3.747, 3.154]]}}, "run_times": ["a learned potential's quench at 0.5 K/ps in LAMMPS, 4 melts to a run, 4 runs (400 atoms): 4,218 to 4,241 s each on 4 vCPUs (Intel Xeon).", "a learned potential's quench of 6 small cells in LAMMPS (81 atoms): 211 s on 4 vCPUs (AMD EPYC).", "r²SCAN-D3 relaxation, 6 runs (81 atoms): 183 to 1,040 s each on 16 vCPUs (AMD EPYC, Intel Xeon).", "r²SCAN-D3 single point, 6 runs (81 atoms): 10 to 21 s each on 16 vCPUs (AMD EPYC).", "HSE06 single point, 5 runs (81 atoms): 32 to 56 s each on 16 vCPUs (AMD EPYC).", "HSE06 single point (81 atoms): 367 s on 16 vCPUs (AMD EPYC)."]}